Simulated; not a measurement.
{"formula": "AlPTe4", "space_group": "P-42c", "property": "phonon spectrum", "method": {"name": "harmonic phonons by finite displacements in r²SCAN+rVV10", "program": "The DFT code for the forces and phonopy 4.13 for the interpolation, with our own scripts for the force constants and sums", "known_error": "In our tests of r²SCAN on insulators without moments, the highest optical frequency at Γ, without any longitudinal shift, was typically 1.3% from the measured one (91 crystals) and the entropy at 298 K 1.2% (62), with nine in ten within about 6 and 4%, but one soft polar mode was 30% too low."}, "notes": ["The force constants are from frozen waves at 6 distinct wavevectors, on a superlattice that is at least 13 Å across.", "The LO–TO splitting is from Born charges and ε∞ found by perturbation theory with r²SCAN.", "The sums over the modes are given whether or not the crystal survives to each temperature, and leave out anharmonicity and thermal expansion.", "An instability between the calculated wavevectors could be missed, as could a weak one to a uniform strain.", "The Debye temperature is that of a Debye spectrum with the same mean frequency, and can lie far from the usual one, which rests on the sound waves.", "The dispersion's lines are in the reciprocal axes of the conventional cell, and run from Γ up to the wave that doubles the primitive cell. A point with * is interpolated, which is least sure for the lowest branches, and can make a real mode imaginary. At ζ = 0 the longitudinal modes have their shift for that direction.", "The values leave out spin–orbit coupling.", "The remaining notes are on the crystal's structure and ground state.", "Without spin–orbit coupling, a narrow gap in r²SCAN+rVV10 of a compound of Sb, Te, Hg or Tl can be too wide as well as too narrow."], "caution": "The crystal's structure or ground state is in some doubt; see the notes after the results.", "structure": {"cell": {"a": 6.741, "c": 9.166}, "sites": [["Al", "2a", 0, 0, 0.25], ["P", "2b", 0.5, 0, 0.25], ["Te", "8n", 0.1922, 0.2603, 0.5922]], "relaxed_in": "r²SCAN+rVV10", "starting_structure": "a guess, made by putting other elements into another crystal's structure, and relaxing or resizing it with learned potentials"}, "values": {"has_imaginary_modes": false, "highest_frequency_cm-1": 382, "optical_frequencies_at_gamma_cm-1": [41, 41, 42, 45, 45, 62, 62, 62, 68, 71, 71, 75, 77, 78, 82, 119, 121, 121, 127, 157, 160, 268, 268, 282, 284, 317, 317, 328, 328, 338, 339, 382, 382], "frequencies_at_zone_boundary_cm-1": {"X": [16, 28, 32, 37, 38, 42, 48, 57, 58, 60, 64, 64, 69, 74, 80, 83, 84, 86, 91, 121, 123, 135, 154, 158, 270, 270, 282, 287, 320, 326, 332, 337, 339, 351, 365, 381], "Z": [19, 19, 36, 36, 39, 39, 53, 53, 57, 57, 58, 58, 70, 70, 80, 80, 86, 86, 121, 121, 124, 124, 158, 158, 268, 268, 287, 287, 320, 320, 325, 325, 342, 342, 381, 381], "R": [24, 25, 35, 36, 38, 49, 52, 54, 55, 63, 64, 66, 69, 69, 80, 82, 83, 84, 88, 122, 124, 135, 154, 158, 268, 270, 283, 289, 320, 327, 335, 336, 337, 351, 365, 382], "M": [26, 30, 45, 45, 49, 50, 55, 56, 56, 56, 61, 61, 70, 72, 83, 83, 85, 88, 88, 90, 135, 135, 152, 154, 271, 271, 286, 286, 331, 338, 338, 339, 339, 357, 365, 365], "A": [31, 31, 33, 33, 44, 44, 58, 58, 58, 58, 68, 68, 78, 78, 81, 81, 82, 82, 88, 88, 136, 136, 153, 153, 270, 270, 286, 286, 331, 331, 338, 338, 351, 351, 364, 364]}, "dispersion_cm-1": {"(ζ, 0, 0)": {"ζ = 0": [0, 0, 0, 41, 42, 42, 45, 47, 62, 62, 63, 68, 71, 75, 77, 77, 78, 82, 119, 121, 122, 127, 157, 160, 268, 269, 282, 284, 317, 320, 328, 335, 337, 339, 382, 382], "ζ = 1/4*": [8, 19, 33, 37, 39, 44, 47, 52, 57, 61, 63, 66, 68, 73, 79, 79, 82, 83, 107, 121, 123, 132, 156, 158, 269, 270, 282, 286, 319, 323, 329, 337, 339, 340, 376, 381], "ζ = 1/2": [16, 28, 32, 37, 38, 42, 48, 57, 58, 60, 64, 64, 69, 74, 80, 83, 84, 86, 91, 121, 123, 135, 154, 158, 270, 270, 282, 287, 320, 326, 332, 337, 339, 351, 365, 381]}, "(ζ, ζ, 0)": {"ζ = 0": [0, 0, 0, 41, 42, 42, 45, 47, 62, 62, 63, 68, 71, 75, 77, 77, 78, 82, 119, 121, 122, 127, 157, 160, 268, 269, 282, 284, 317, 320, 328, 335, 337, 339, 382, 382], "ζ = 1/4*": [25, 29, 33, 39, 42, 45, 50, 51, 57, 62, 62, 63, 68, 68, 74, 82, 83, 87, 106, 108, 131, 133, 156, 156, 269, 270, 284, 286, 325, 328, 335, 336, 339, 340, 374, 377], "ζ = 1/2": [26, 30, 45, 45, 49, 50, 55, 56, 56, 56, 61, 61, 70, 72, 83, 83, 85, 88, 88, 90, 135, 135, 152, 154, 271, 271, 286, 286, 331, 338, 338, 339, 339, 357, 365, 365]}, "(0, 0, ζ)": {"ζ = 0": [0, 0, 0, 41, 41, 42, 45, 45, 62, 62, 62, 68, 71, 71, 75, 77, 82, 91, 119, 121, 121, 127, 157, 160, 268, 268, 284, 290, 317, 317, 328, 328, 337, 345, 382, 382], "ζ = 1/4*": [12, 12, 21, 39, 39, 46, 48, 48, 57, 61, 61, 65, 70, 70, 78, 80, 83, 90, 120, 121, 121, 126, 157, 159, 268, 268, 285, 290, 318, 318, 327, 327, 339, 344, 381, 381], "ζ = 1/2": [19, 19, 36, 36, 39, 39, 53, 53, 57, 57, 58, 58, 70, 70, 80, 80, 86, 86, 121, 121, 124, 124, 158, 158, 268, 268, 287, 287, 320, 320, 325, 325, 342, 342, 381, 381]}}, "density_of_states": {"bin_width_cm-1": 20, "percent_of_modes": [1, 11, 15, 15, 10, 4, 6, 6, 0, 0, 0, 0, 0, 6, 6, 0, 13, 3, 4, 2]}, "mean_frequency_cm-1": 158, "mean_frequency_by_element_cm-1": {"Al": 282, "P": 302, "Te": 90}, "debye_temperature_of_the_mean_frequency_K": 302, "widest_gap_cm-1": 108, "branch_groups": [{"branches": 22, "range_cm-1": [0, 136], "kinetic_energy_percent": {"Te": 94}}, {"branches": 2, "range_cm-1": [152, 160], "kinetic_energy_percent": {"Te": 100}}, {"branches": 2, "range_cm-1": [268, 271], "kinetic_energy_percent": {"Al": 67, "P": 19, "Te": 14}}, {"branches": 2, "range_cm-1": [282, 290], "kinetic_energy_percent": {"Al": 54, "P": 35, "Te": 11}}, {"branches": 6, "range_cm-1": [317, 357], "kinetic_energy_percent": {"P": 64, "Al": 24, "Te": 12}}, {"branches": 2, "range_cm-1": [364, 382], "kinetic_energy_percent": {"Al": 65, "P": 27}}], "zero_point_energy_meV_per_atom": 29.3, "vibrational_free_energy_meV_per_atom": {"50 K": 27, "100 K": 20, "200 K": -7, "298 K": -45, "600 K": -203, "1000 K": -471}, "vibrational_entropy_J_per_K_mol_atoms": {"50 K": 9.2, "100 K": 18.9, "200 K": 32.2, "298 K": 41.2, "600 K": 58.0, "1000 K": 70.6}, "isochoric_heat_capacity_J_per_K_mol_atoms": {"50 K": 11.5, "100 K": 16.7, "200 K": 21.6, "298 K": 23.2, "600 K": 24.5, "1000 K": 24.8}, "isochoric_specific_heat_at_298_K_J_per_g_K": 0.245, "mean_on_site_force_constant_N_per_m": {"Al": 141, "P": 180, "Te": 96}, "rms_displacement_along_one_axis_at_298_K_Å": {"Al": 0.141, "P": 0.139, "Te": 0.15}, "rms_displacement_along_one_axis_at_0_K_Å": {"Al": 0.058, "P": 0.053, "Te": 0.047}, "rms_displacement_by_axis_at_298_K_Å": {"Al": {"c": 0.142, "perpendicular to c": 0.141}, "P": {"c": 0.13, "perpendicular to c": 0.143}, "Te": {"c": 0.146, "perpendicular to c": 0.152}}}, "ground_state": {"method": "r²SCAN+rVV10", "program": "dft", "energy_above_hull_meV_per_atom": 109, "magnetic_order": "none"}, "notes_on_the_results": {"notes": ["The optical frequencies at Γ are without the shift of the longitudinal modes, which takes none above the highest.", "The zone's boundary is listed only where a wave doubles the cell. The softest mode there has 91% of its kinetic energy on Te, and moves the atoms mostly perpendicular to c.", "The remaining notes are on the crystal's structure and ground state.", "Learned potentials relaxed some other structures of this formula and put them higher, and DFT didn't calculate them, so one may still be lower."]}, "run_times": {"this_property": ["r²SCAN+rVV10 single point, 48 runs: from 22 s (12 atoms, 6×6×6 k-mesh) to 2.1 min (24 atoms, 108 k-points) on 16 vCPUs, summing to 56 min.", "r²SCAN DFPT permittivity and Born charges with their ground state (12 atoms, 96 k-points, 384-point k-mesh for the density and further k-points of its own for the field's response): 2.1 min on 16 vCPUs (Intel Xeon).", "phonopy, phonon spectrum and thermal properties from given force constants (12 atoms): 2 s on 4 vCPUs (AMD EPYC).", "phonopy, phonon density of states from given force constants (12 atoms): 2 s on 4 vCPUs (AMD EPYC).", "phonopy, phonon dispersion from given force constants (12 atoms): 1 s on 4 vCPUs (AMD EPYC).", "Together these used 16 vCPU-hours."]}}